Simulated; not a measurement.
{"film": "amorphous In–Zn oxide (In:Zn = 1:3)", "defect": "one H in an oxygen vacancy", "series": "Single H atoms in oxygen vacancies in amorphous In–Zn oxide (In:Zn = 1:3), from site to site", "method": "Plane-wave PAW DFT in our DFT code, at the one k-point (¼, ¼, ¼) and at the film's own fixed lattice. r²SCAN found the structures, with the middle of a smooth cutoff at 330 eV in the searches and then at 540 eV. HSE06, DD-PBE0 and HISS are single points at those structures, at 510 eV. DD-PBE0 has 1/ε∞ = 0.252 of exact exchange, by the film's calculated ε∞, and HISS is a double range-separated hybrid. An even number of electrons was relaxed without spin, and then tested for a lower magnetic state in r²SCAN, but in the hybrids only at saddles with a narrow gap. \"HSE06, relaxed\" is no single point, but has each structure converged again in HSE06. At each charge DFT relaxed starting structures about the site, and for a full shell that stayed there a learned potential proposed more. The lowest form at the site was taken, which needn't be the lowest in the cell. Where hops were searched, it then settled, step by step, into any lower minimum that it reaches with its electrons kept, either over less than 0.2 eV or, if that minimum is no hop away, by a way no higher than its lowest hop. Values are for the settled form unless they say otherwise. Only forms with the H on metal were searched, and a hydroxyl beside trapped electrons may lie lower. Further electrons count as the defect's if a metal within 4.2 Å of the H has a good share of them, so their trap may be a new bond beside it. Some starts at −1 moved metals or an O by 1 to 3 Å to make room for one, and how fast such a form arises is unknown. The learned potential followed up only the first round of those starts, and only where that gave a new or lower form. A hop moves an O or H by over 1.5 Å to another site, or changes what an H is bonded to. It keeps any trapped electrons at every minimum and saddle on its way, and in r²SCAN has a barrier back of at least 0.15 eV. Its barrier is r²SCAN's highest saddle over the start, with no zero-point energy or correction for images. Where it has several, those within 0.1 eV of that one were tested too, and some lower ones, as where its prefactor is large. Its rate adds the waiting time over any of them that lengthens the wait by a quarter or more in some method. An untested one may still be the slowest. A rate is along that one way, and counts no time in any minimum but the start. A hop's end may fall further. A single hop may be undone, so these aren't the activation energies of diffusion. Climbing-image nudged elastic bands (NEBs) ran towards the likeliest neighbouring minima. A saddle was sought at each hump, and any that converged was relaxed down both sides, until saddles, or NEBs with no hump, joined the two ends, or a few rounds had run. The lowest hops found are given, with each sort of end in turn. Rates are from harmonic transition-state theory with quantum modes and no thermal expansion, times Skodje and Truhlar's tunnelling factor for a parabolic barrier. A prefactor is one saddle's rate divided by exp(−barrier/kT), so it includes the zero-point energy, which the barrier leaves out. Every method's rate has r²SCAN's prefactor, in which any other mode within 15 cm⁻¹ of zero counts as 15. The modes are the whole cell's, at the lower cutoff. Structures and charges are r²SCAN's. In, Ga and Zn count as bonded to O within 2.65, 2.35 and 2.5 Å, and to H within 2.45, 2.2 and 2.25. A bond to O is broken or made if it passes that by 0.15 Å on both sides. Coordinates are in Å from the O, the vacant site, the H or the middle of two H.", "film's_making": "The film is modelled by 7 cubic, periodic and stoichiometric cells of 153 atoms, with no surface and no hydrogen of their own. A learned potential cooled each from a melt, at 30 K/ps from 1,900 to 700 K, at no pressure. Most compositions were cooled more slowly, but those like this one then tend to crystallise. 3 more of this film's cells were dropped for beginning to crystallise. r²SCAN relaxed the cells to zero pressure, though a cube keeps a shear stress of about 1 GPa, and aged them: it put a vacancy (neutral, and +2) or a proton at each O, or a hydride beside each metal atom, relaxed, undid that and relaxed again, and kept any form that was over 0.04 eV lower with no O–O or metal–metal bond. A wider search can still find lower ones. A sputtered or ALD film isn't made so, and its structure may differ.", "known_errors": "At 34 sites r²SCAN's search was repeated with twice the effort and another seed. Of their 50 lowest barriers, 37 stayed within 0.05 eV. The rest moved by a median of 24%, and three several-fold, mostly as the defect began in another form. At the full cutoff and with opposite finite differences, 12 hops' r²SCAN prefactors moved by 0.08 of a decade (root mean square; 20%), but the harmonic approximation itself wasn't tested. Converged again in cells eight times as large, in r²SCAN at the lower cutoff, 61 barriers moved by 0.10 eV (root mean square; 12% of their mean), and most where the defect rearranges the film widely. Nine more had saddles whose filled level lay over r²SCAN's conduction edge or within 0.3 eV of it, and at least four of those ionised. Even with their electrons kept at the defect, the nine fell by 25% on average (17% in HSE06 at those structures), and two by over 75%. At the same structures, 31 r²SCAN barriers differed in VASP by 0.05 eV (root mean square; 6%). Against the RPA at the same structures, 36 barriers of defects with H were on average 12% lower in r²SCAN, and 7 to 8% in HSE06 and DD-PBE0, while HISS's scattered by 12%. For 24 of bare vacancies, the root mean square difference was 5% in HSE06 and DD-PBE0, 10% in r²SCAN and 14% in HISS.", "lab_check": "We found no measured barrier or rate that is known to be this defect's, so these values are unchecked. Models of films' anneals and transistors' drift that were built on like calculations have missed their tests against measurements.", "cell": {"atoms": "In18 Zn54 O81", "side_Å": 12.35, "film's_density_g/cm³": 6.03}, "site": "cell 1, site 89 (InZn3), an O that was chosen at random, apart from its cell's others", "charges": [{"charge": "+1", "start": {"vacant_O_site_in_the_perfect_film": {"its_metals_(and_how_many_O_each_has)": "Zn at 1.93 Å (4 O), Zn at 2.02 Å (4 O), Zn at 2.03 Å (4 O), In at 2.11 Å (5 O)", "Bader_charge_e": -1.28, "electron's_potential_energy_over_the_mean_at_O_eV": -0.46}, "hydrogen_is": "H on metal", "hydrogen": [{"nearest_O_Å": 2.662, "its_metals": "Zn at 1.61 Å (3 O), Zn at 1.66 Å (3 O)", "Bader_charge_e": -0.44}]}, "search": "72 relaxations at neighbouring places, 24 NEBs and 31 saddles", "hops": [{"hop": "from H on metal to a hydroxyl", "saddles_on_the_way": 1, "H_moves_Å": [1.92], "film's_change": {"furthest_move": "Zn by 0.51 Å", "move_over_0.5_Å": "1 Zn", "bonds_broken": "2 Zn–O"}, "saddle": {"its_unstable_mode_moves_most": "H", "hydrogen": [{"nearest_O_Å": 1.408, "next_O_Å": 2.62, "between_those_O_Å": 3.04, "nearest_O's_metals": "Zn at 1.98 Å (4 O), Zn at 2.09 Å (4 O), In at 2.31 Å (5 O), Zn at 2.32 Å (4 O)", "its_metals": "Zn at 1.76 Å (3 O), Zn at 1.87 Å (3 O)", "Bader_charge_e": 0.0}], "atoms_within_3.5_Å_of_the_moving_H_xyz": "H 0.00 0.00 0.00; O -0.42 1.10 0.77; Zn -1.05 -1.10 -0.89; Zn 1.45 -1.18 -0.12; Zn -1.01 1.43 -1.44; Zn 1.21 1.11 1.89; O -1.98 -1.51 0.82; Zn -1.73 0.07 2.03; O 2.00 -0.73 1.77; O 2.76 -0.05 -1.03; O 0.64 1.76 -2.36; O -2.05 0.08 -2.31; Zn 1.73 0.25 -2.67", "imaginary_wavenumber_cm⁻¹": 1165}, "end": {"hydrogen_is": "a hydroxyl", "hydrogen": [{"nearest_O_Å": 0.989, "next_O_Å": 2.71, "between_those_O_Å": 3.04, "nearest_O's_metals": "Zn at 1.99 Å (4 O), Zn at 2.10 Å (4 O), In at 2.33 Å (5 O)", "Bader_charge_e": 0.49}], "trapped_electrons": {"of_the_highest_filled_level": "Zn with 3 O has 16% (and gains 0.56 e), Zn with 3 O has 14% (and gains 0.38 e)", "closest_of_those_metals": "Zn–Zn at 2.58 Å, against 2.87 in the perfect film"}}, "end_over_the_start_eV": {"r²SCAN": 0.24, "HSE06": 0.21, "DD-PBE0": 0.22, "HISS": 0.4, "HSE06, relaxed": 0.21}, "barrier_eV": {"r²SCAN": 0.83, "HSE06": 0.9, "DD-PBE0": 0.91, "HISS": 1.12, "HSE06, relaxed": 0.9}, "barrier's_range_across_methods": {"eV": 0.29, "percent_of_their_mean": 32}, "zero-point_change_eV": -0.08, "rates": {"100 °C": {"prefactor_THz": 170.0, "log10_of_the_rate_per_second": {"r²SCAN": 3.0, "HSE06": 2.1, "DD-PBE0": 1.9, "HISS": -0.9, "HSE06, relaxed": 2.1}, "range_in_decades": 4.0, "H's_rate_over_D's": 3.5}, "250 °C": {"prefactor_THz": 61.0, "log10_of_the_rate_per_second": {"r²SCAN": 5.8, "HSE06": 5.1, "DD-PBE0": 5.0, "HISS": 3.0, "HSE06, relaxed": 5.1}, "range_in_decades": 2.8, "H's_rate_over_D's": 2.2}, "400 °C": {"prefactor_THz": 41.0, "log10_of_the_rate_per_second": {"r²SCAN": 7.4, "HSE06": 6.9, "DD-PBE0": 6.8, "HISS": 5.2, "HSE06, relaxed": 6.9}, "range_in_decades": 2.2, "H's_rate_over_D's": 1.8}}}, {"hop": "from H on metal to a hydroxyl", "saddles_on_the_way": 2, "H_moves_Å": [2.67], "film's_change": {"furthest_move": "O by 1.22 Å", "move_over_0.5_Å": "3 O and 3 Zn", "bonds_broken": "1 In–O and 4 Zn–O", "bonds_made": "3 Zn–O"}, "saddle": {"its_unstable_mode_moves_most": "H", "hydrogen": [{"nearest_O_Å": 1.429, "next_O_Å": 2.66, "between_those_O_Å": 3.32, "nearest_O's_metals": "Zn at 2.00 Å (4 O), Zn at 2.04 Å (4 O), In at 2.23 Å (5 O)", "its_metals": "Zn at 1.84 Å (3 O), Zn at 1.86 Å (3 O), In at 2.28 Å (5 O)", "Bader_charge_e": -0.07}], "atoms_within_3.5_Å_of_the_moving_H_xyz": "H 0.00 0.00 0.00; O 0.67 -0.76 -1.01; Zn -0.42 1.58 0.85; Zn -0.17 -0.88 1.63; In -1.45 -0.55 -1.67; O 1.00 2.46 -0.24; Zn 2.17 -1.54 0.12; O 1.69 -1.13 2.07; Zn 1.35 0.30 -2.56; O -0.62 1.14 -2.68; Zn 2.69 1.45 -0.16; O -0.98 -2.64 1.29; O 0.40 1.95 2.65; Zn 0.23 2.78 -2.01", "imaginary_wavenumber_cm⁻¹": 1263}, "end": {"hydrogen_is": "a hydroxyl", "hydrogen": [{"nearest_O_Å": 0.974, "next_O_Å": 2.42, "between_those_O_Å": 3.22, "nearest_O's_metals": "Zn at 2.05 Å (4 O), Zn at 2.08 Å (4 O), In at 2.48 Å (5 O)", "Bader_charge_e": 0.52}], "trapped_electrons": {"of_the_highest_filled_level": "Zn with 3 O has 15% (and gains 0.46 e), Zn with 3 O has 11% (and gains 0.31 e), In with 5 O has 10% (and gains 0.33 e)", "closest_of_those_metals": "Zn–Zn at 2.56 Å, against 2.90 in the perfect film"}}, "end_over_the_start_eV": {"r²SCAN": 0.35, "HSE06": 0.3, "DD-PBE0": 0.31, "HISS": 0.51, "HSE06, relaxed": 0.29}, "barrier_eV": {"r²SCAN": 1.19, "HSE06": 1.28, "DD-PBE0": 1.29, "HISS": 1.51, "HSE06, relaxed": 1.27}, "barrier's_range_across_methods": {"eV": 0.32, "percent_of_their_mean": 24}, "zero-point_change_eV": -0.08, "rates": {"100 °C": {"prefactor_THz": 1300.0, "log10_of_the_rate_per_second": {"r²SCAN": -0.9, "HSE06": -2.1, "DD-PBE0": -2.3, "HISS": -5.2, "HSE06, relaxed": -2.0}, "range_in_decades": 4.3, "H's_rate_over_D's": 4.3}, "250 °C": {"prefactor_THz": 400.0, "log10_of_the_rate_per_second": {"r²SCAN": 3.2, "HSE06": 2.3, "DD-PBE0": 2.2, "HISS": 0.1, "HSE06, relaxed": 2.4}, "range_in_decades": 3.1, "H's_rate_over_D's": 2.4}, "400 °C": {"prefactor_THz": 250.0, "log10_of_the_rate_per_second": {"r²SCAN": 5.5, "HSE06": 4.8, "DD-PBE0": 4.8, "HISS": 3.1, "HSE06, relaxed": 4.9}, "range_in_decades": 2.4, "H's_rate_over_D's": 1.9}}}, {"hop": "H moves among the metals", "saddles_on_the_way": 1, "H_moves_Å": [3.87], "film's_change": {"furthest_move": "Zn by 1.75 Å", "move_over_0.5_Å": "3 Zn and 2 O", "bonds_broken": "4 Zn–O", "bonds_made": "2 Zn–O"}, "saddle": {"its_unstable_mode_moves_most": "H", "hydrogen": [{"nearest_O_Å": 2.034, "its_metals": "Zn at 1.61 Å (4 O), Zn at 1.63 Å (3 O)", "Bader_charge_e": -0.37}], "atoms_within_3.5_Å_of_the_moving_H_xyz": "H 0.00 0.00 0.00; Zn -1.30 -0.79 -0.53; Zn 0.14 1.14 -1.16; O 1.12 0.77 1.51; O -0.78 -1.85 1.38; Zn -0.38 -0.24 2.48; Zn 2.30 -0.80 0.72; O -0.94 0.07 -2.41; O -0.69 2.79 -0.43; O -0.94 -2.57 -1.45; O 1.81 1.66 -1.91; In 0.69 2.99 1.17; O 2.10 -2.59 0.09; O -3.29 -1.00 -0.31", "imaginary_wavenumber_cm⁻¹": 318}, "end": {"hydrogen_is": "H on metal", "hydrogen": [{"nearest_O_Å": 2.551, "its_metals": "Zn at 1.63 Å (3 O), Zn at 2.07 Å (4 O), Zn at 2.16 Å (4 O)", "Bader_charge_e": -0.42}]}, "end_over_the_start_eV": {"r²SCAN": 0.72, "HSE06": 0.68, "DD-PBE0": 0.67, "HISS": 0.64, "HSE06, relaxed": 0.68}, "barrier_eV": {"r²SCAN": 1.22, "HSE06": 1.25, "DD-PBE0": 1.25, "HISS": 1.22, "HSE06, relaxed": 1.25}, "barrier's_range_across_methods": {"eV": 0.03, "percent_of_their_mean": 3}, "zero-point_change_eV": 0.03, "rates": {"100 °C": {"prefactor_THz": 15.0, "log10_of_the_rate_per_second": {"r²SCAN": -3.4, "HSE06": -3.7, "DD-PBE0": -3.7, "HISS": -3.3, "HSE06, relaxed": -3.7}, "range_in_decades": 0.5, "H's_rate_over_D's": 1.2}, "250 °C": {"prefactor_THz": 20.0, "log10_of_the_rate_per_second": {"r²SCAN": 1.5, "HSE06": 1.3, "DD-PBE0": 1.3, "HISS": 1.6, "HSE06, relaxed": 1.2}, "range_in_decades": 0.3, "H's_rate_over_D's": 1.2}, "400 °C": {"prefactor_THz": 22.0, "log10_of_the_rate_per_second": {"r²SCAN": 4.2, "HSE06": 4.0, "DD-PBE0": 4.0, "HISS": 4.2, "HSE06, relaxed": 4.0}, "range_in_decades": 0.3, "H's_rate_over_D's": 1.3}}}]}], "note_on_the_runs": "A run of rough relaxations has up to four, with the time of all and the steps of the longest.", "run_times": ["rough r²SCAN relaxations of a search, in our DFT code, 27 runs (153 atoms): 261 to 589 s each on 8 vCPUs (AMD EPYC, Intel Xeon).", "rough r²SCAN bands, with their saddles and descents, in our DFT code, 24 runs (153 atoms): 127 to 2,339 s each on 8 vCPUs (AMD EPYC).", "r²SCAN saddle search and single point, in our DFT code, 3 runs (153 atoms): 259 to 292 s each on 8 vCPUs (AMD EPYC).", "single points in HSE06, DD-PBE0, HISS, with the search for lower states, in our DFT code, 6 runs (153 atoms): 33 to 34 s each on one H200.", "HSE06 saddle search and single point, in our DFT code, 3 runs (153 atoms): 20 to 22 s each on one H200.", "r²SCAN relaxation and single point, in our DFT code, 3 runs (153 atoms): 220 to 271 s each on 8 vCPUs (AMD EPYC).", "HSE06 relaxation and single point, in our DFT code, 3 runs (153 atoms): 19 to 24 s each on one H200.", "the whole cell's rough r²SCAN force constants, by finite differences, in our DFT code, 4 runs (153 atoms): 130 to 141 s each on one H200."]}